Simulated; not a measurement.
{"series": "Adsorption of the methylchlorosilanes on bare β-Si₃N₄(0001)", "what_changes": "the number of Cl", "about": "These values are gathered from the members' own records, and the series may have further members that aren't given here. A pair of members is compared in the methods that have both. The methods disagree on it if two put it in opposite orders, each by more than any stated margin, and it's otherwise too close to tell if one is within that margin. Signs are counted likewise. A percentage is null where the mean size is within the margin. Agreement between methods doesn't show that they're right.", "quantities": [{"quantity": "adsorption energy, in eV", "methods_and_checks": ["Plane-wave PAW DFT, with one adsorbate in a periodic slab's cell. A learned potential proposed the poses, r²SCAN+rVV10 relaxed the best, and the other functionals took its lowest structure, which they relaxed again on metals and left as it was elsewhere, so another form may be lower in them. Each value is for the lowest structure found in which the adsorbate stays whole, counted from the clean slab and the free adsorbate, and is negative for binding. A member that reacted in every start, or in effect in its lowest structure, is missing. Reactions weren't searched for and no barrier was calculated, so a member with no remark on a lower product may be only metastable too. Members can also differ in their cell, as each one's coverage shows, and unlike surfaces in their slab's thickness and in how fully they're ended."], "members": [{"member": "SiMe4", "note": "0.7 per nm²; C bonded to the surface's Si at 2.01 Å; counted from a metastable form of the clean slab; the search also met a lower product of a reaction, at -7.72 eV in r²SCAN+rVV10; its class is unchecked against measurements", "r²SCAN+rVV10": -1.19, "rev-vdW-DF2": -1.04, "RPBE-D3": -0.99, "HSE06-D3": -1.36, "ωB97M-V": -1.2}, {"member": "SiMe3Cl", "note": "0.7 per nm²; Cl bonded to the surface's Si at 2.28 Å; counted from a metastable form of the clean slab; the search also met a lower product of a reaction, at -4.72 eV in r²SCAN+rVV10; its class is unchecked against measurements", "r²SCAN+rVV10": -1.15, "rev-vdW-DF2": -1.04, "RPBE-D3": -0.96, "HSE06-D3": -1.32, "ωB97M-V": -1.21}, {"member": "SiCl4", "note": "0.7 per nm²; Si bonded to the surface's N at 1.72 Å; counted from a metastable form of the clean slab; the search also met a lower product of a reaction, at -3.32 eV in r²SCAN+rVV10; its class is unchecked against measurements", "r²SCAN+rVV10": -2.9, "rev-vdW-DF2": -2.62, "RPBE-D3": -2.29, "HSE06-D3": -3.26, "ωB97M-V": -2.96}], "agreement": {"margin": 0.05, "all methods": {"on_each_member's_sign": {"agree": 3, "disagree": 0}, "on_each_pair's_order": {"agree": 2, "disagree": 0, "too_close_to_tell": 1}}, "rev-vdW-DF2 against r²SCAN+rVV10": {"on_each_member's_sign": {"agree": 3, "disagree": 0}, "on_each_pair's_order": {"agree": 2, "disagree": 0, "too_close_to_tell": 1}, "mean_difference": 0.18, "mean_absolute_difference_as_percent_of_the_mean_size": 10.3, "mean_absolute_difference_in_changes_between_members_as_percent_of_their_mean_size": 9.7}, "RPBE-D3 against r²SCAN+rVV10": {"on_each_member's_sign": {"agree": 3, "disagree": 0}, "on_each_pair's_order": {"agree": 2, "disagree": 0, "too_close_to_tell": 1}, "mean_difference": 0.333, "mean_absolute_difference_as_percent_of_the_mean_size": 19.1, "mean_absolute_difference_in_changes_between_members_as_percent_of_their_mean_size": 24.0}, "HSE06-D3 against r²SCAN+rVV10": {"on_each_member's_sign": {"agree": 3, "disagree": 0}, "on_each_pair's_order": {"agree": 2, "disagree": 0, "too_close_to_tell": 1}, "mean_difference": -0.233, "mean_absolute_difference_as_percent_of_the_mean_size": 13.4, "mean_absolute_difference_in_changes_between_members_as_percent_of_their_mean_size": 10.9}, "ωB97M-V against r²SCAN+rVV10": {"on_each_member's_sign": {"agree": 3, "disagree": 0}, "on_each_pair's_order": {"agree": 2, "disagree": 0, "too_close_to_tell": 1}, "mean_difference": -0.0433, "mean_absolute_difference_as_percent_of_the_mean_size": 2.5, "mean_absolute_difference_in_changes_between_members_as_percent_of_their_mean_size": 2.9}}}]}